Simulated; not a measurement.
{"material": "Fd-3m SrPd₂(111) on I-42d CuAlS₂(103)", "family": "metals on semiconductors and insulators", "design": {"substrate": "CuAlS2", "film": "SrPd2", "fit": 1}, "method": "One abrupt interface between two stoichiometric slabs in vacuum, at 0 K, with the film strained to the substrate. Indices are on the axes of each space group's standard setting. Each crystal was relaxed beforehand in r²SCAN+rVV10 in VASP. The learned potential PET-MAD ranked its faces and endings, and with D3 chose the arrangement, and but for magnetic metals and some other magnets set the film's thinning and inner displacements and each slab's far face, which DFT holds as they are. r²SCAN+rVV10 in our DFT code (PAW, 480 eV, dipole correction) relaxed up to 6 Å on each side of the interface, and the same atoms of each slab alone, for up to three pairs of endings. The values are those of the pair with the highest work of separation less the cost of its two cuts, which is the potential's less what the bare slabs gain in DFT. Band edges are those of the unstrained bulk crystals in HSE06, plus any spin–orbit shift from r²SCAN in VASP, lined up by the atoms' potentials in each slab's middle, and followed to the interface along any field there.", "check_against_measurements": {"summary": "The barriers were compared with published measurements on 249 pairs, whatever face was measured and with a pair's two barriers related by its measured gap, and were 0.45 eV off for electrons and 0.53 for holes (root mean square), with the largest misses on wide gaps. Their differences between two substrates under one metal beat predicting none, though for electrons only narrowly without the gaps of over 5 eV, but those between two metals on one substrate didn't: they were 0.44 eV off against 0.38, though 70% of those measured at 0.2 eV or more had the right sign. The works were compared with those of 62 pairs, mostly from liquid drops on ceramics or glass and then raised by 28% (the median by which the solid metals' calculated surface energies exceed their liquids' measured surface tensions), and were 0.76 J/m² too high on average, most of all on nitrides, SiC and diamond, and their differences were worse than predicting none (1.04 against 0.54 J/m²). The dipole is unchecked. Where two metals' barriers were calculated to differ by 0.65 eV or more, the measured difference was typically a third of that, so a ranking of metals is the calculation's, and may not hold in real contacts. The 25 electron barriers that were calculated at 0.6 eV or less, with 1.5 eV or more for holes, were 0.5 eV too low on average. About a fifth of the library was added after this comparison: most of its magnets, ordered alloys and semimetals, every crystal of over 24 atoms, and those with Pr, Nd or a noble gas. Eleven electron barriers with those metals, seven of them Cr's, were then 0.77 eV off, or 0.43 without Cr on BN, which was 2.2 eV too low. Three more were stopped unfinished.", "properties": {"electron barrier": {"bar": "missed, with an error in a change of substrate of 0.63 eV, against a bar of 0.40 and 1.31 for predicting no change", "least_change_taken_as_resolved": "0.65 eV"}, "hole barrier": {"bar": "missed, with an error in a change of substrate of 0.80 eV, against a bar of 0.40 and 1.71 for predicting no change", "least_change_taken_as_resolved": "0.8 eV"}}, "failed": {"a barrier's change between two metals on one substrate": "an error of 0.44 eV, against a bar of 0.40 and 0.38 for predicting no change", "work of separation": "an error in a change of 1.04 J/m², against a bar of 0.45 and 0.54 for predicting no change"}}, "known_limit": "Against measurements of liquid metals on crystals with a gap, this method's works of separation did worse than predicting no change. They are those of ideal, clean faces, and can be many times the measured ones, above all on diamond, SiC and nitrides. Our DFT code often warns that a k-mesh, which is shifted off Γ, lacks the crystal's symmetry. For 107 bulk crystals with that warning, the HSE06 gaps were within 0.1 eV of VASP's. Its effect on the slabs is untested.", "warnings": ["Nothing tests how far the two crystals would react in time, or whether this interface could be grown. Other faces, endings or oxygen contents can give very different values."], "caution": "Some of these results are doubtful; see the notes after them.", "substrate": {"formula": "CuAlS2", "space_group": "I-42d", "lattice_lengths_A": [5.277, 5.277, 10.446], "face": "(103)", "cells_in_the_ending": 1, "outer_planes_before_relaxing": "S, Al at 0.4 Å, S at 0.7 Å, Al at 1.1 Å", "on_the_relaxed_bare_face": "each element's outermost atom lies at a depth of 0.0 Å for S, 1.1 Å for Al and 2.0 Å for Cu", "hse06_gap_eV": 3.14, "r2scan_rvv10_gap_without_spin_orbit_coupling_eV": 2.24, "spin_orbit_coupling_included": true, "bare_ionisation_energy_eV": 7.01, "bare_electron_affinity_eV": 3.87}, "film": {"formula": "SrPd2", "space_group": "Fd-3m", "lattice_lengths_A": [7.834, 7.834, 7.834], "face": "(111)", "cells_in_the_ending": 1, "outer_planes_before_relaxing": "Pd, Sr at 0.6 Å, Pd₃ at 2.3 Å", "on_the_relaxed_bare_face": "each element's outermost atom lies at a depth of 0.0 Å for Pd and 0.2 Å for Sr", "note": "The lattice lengths are the unstrained crystal's, and the bare levels the strained film's.", "bare_work_function_eV": 3.01}, "fit": "4 cells of SrPd₂(111) on 2 of CuAlS₂(103), with [10-1] along [010], in 100.1 Å² and 184 atoms; the film is strained by −1.1% and −4.7% in the plane and +2.9% along its normal", "values": {"electron_barrier_eV": 1.86, "hole_barrier_eV": 1.27, "work_of_separation_J_per_m2": 1.73, "shortest_distance_across_A": 2.3, "interface_dipole_eV": -2.72}, "standard_errors": {}, "definitions": {"electron_barrier_eV": "The substrate's conduction edge less the Fermi level.", "hole_barrier_eV": "The Fermi level less the substrate's valence edge.", "work_of_separation_J_per_m2": "The energy to part the interface into two relaxed slabs, with the film still strained.", "shortest_distance_across_A": "The shortest distance between an atom of the substrate and one of the film.", "interface_dipole_eV": "How far joining raises the film's levels against the substrate's, from where a common vacuum level puts them."}, "search": ["the learned potential PET-MAD, with D3's dispersion, relaxed 64 placings of 4 pairs of endings, and has a work of separation of 1.67 J/m² for this one", "CuAlS₂ ends, before relaxing and in one cell of its face, in S, Al at 0.4 Å, S at 0.7 Å, Al at 1.1 Å", "SrPd₂ ends, before relaxing and in one cell of its face, in Pd, Sr at 0.6 Å, Pd₃ at 2.3 Å"], "other_endings": ["in the same DFT with CuAlS₂ ending in Cu, S at 0.4 Å, Cu at 0.7 Å, S at 1.1 Å, which ranks 0.09 J/m² behind: electron barrier 1.99 eV, hole barrier 1.15 eV, dipole −2.40 eV and work of separation 1.65 J/m², with a bare ionisation energy of 6.56 eV for CuAlS₂ and Pd–S nearest across (its joined cell's furthest atom, of Cu, moved 1.42 Å; less sure, for a rearranged joined cell)", "in the same DFT with CuAlS₂ ending in Cu, S at 0.4 Å, Cu at 0.7 Å, S at 1.1 Å and SrPd₂ ending in Sr, Pd₃ at 1.7 Å, which ranks 0.50 J/m² behind: electron barrier 1.10 eV, hole barrier 2.04 eV, dipole −2.20 eV and work of separation 1.24 J/m², with a bare ionisation energy of 6.56 eV for CuAlS₂, a bare work function of 2.33 eV for SrPd₂ and Pd–Cu nearest across (its joined cell's furthest atom, of Sr, moved 1.68 Å; less sure, for a rearranged joined cell)"], "bonding": "shortest distance across 2.30 Å (Pd–S, the film's atom first); contacts within 1.17 times their covalent radii and 0.7 Å of both atoms' shortest: Pd–S 3.0 per nm² at 2.30–2.63 Å, Pd–Al 4.0 per nm² at 2.44–2.46 Å, Sr–S 6.0 per nm² at 2.84–3.08 Å, Sr–Cu 1.0 per nm² at 3.50 Å", "structure": {"cell_A": [[5.277, 0.0, 0.0], [0.0, 18.967, 0.0], [0.0, 0.0, 48.0]], "symbols": "Cu S Cu S Al S Al S Cu S Cu S Al S Al S Cu S Cu S Al S Al S Cu S Cu S Al S Al S Cu S Cu S Al S Al S Cu S Cu S Al S Al S Cu S Cu S Al S Al S Cu S Cu S Al S Al S Cu S Cu S Al S Al S Cu S Cu S Al S Al S Cu S Cu S Al S Al S Cu S Cu S Al S Al S Cu S Cu S Al S Al S Cu S Cu S Al S Al S Sr Pd Pd Pd Sr Pd Sr Pd Pd Pd Sr Pd Sr Pd Pd Pd Sr Pd Sr Pd Pd Pd Sr Pd Sr Pd Pd Pd Sr Pd Sr Pd Pd Pd Sr Pd Sr Pd Pd Pd Sr Pd Sr Pd Pd Pd Sr Pd Sr Pd Pd Pd Sr Pd Sr Pd Pd Pd Sr Pd Sr Pd Pd Pd Sr Pd Sr Pd Pd Pd Sr Pd", "substrate_atoms": 112, "positions_from_the_learned_potential_A": [[2.49, 5.1, 7.5], [1.0, 3.79, 6.82], [2.2, 2.19, 7.87], [1.25, 0.19, 7.39], [4.82, 8.17, 8.56], [4.05, 6.07, 8.58], [0.07, 4.16, 8.77], [3.98, 2.37, 9.24], [0.27, 0.52, 9.4], [1.29, 8.3, 9.95], [2.58, 6.42, 10.33], [1.3, 4.55, 10.67], [2.66, 2.77, 11.02], [1.33, 0.96, 11.4], [0.01, 8.64, 11.79], [3.96, 6.84, 12.15], [5.28, 4.99, 12.5], [3.92, 3.17, 12.86], [5.28, 1.35, 13.22], [1.32, 8.98, 13.57], [2.64, 7.19, 13.95], [1.35, 5.37, 14.31], [2.64, 3.55, 14.68], [1.32, 1.76, 15.06], [5.28, 9.39, 15.4], [3.92, 7.57, 15.77], [5.28, 5.75, 16.13], [3.96, 3.9, 16.47], [5.28, 2.11, 16.86], [3.99, 0.29, 17.22], [2.64, 7.96, 17.58], [1.32, 6.16, 17.97], [2.64, 4.32, 18.31], [1.28, 2.49, 18.67], [2.64, 0.67, 19.04], [3.96, 8.31, 19.38], [5.28, 6.52, 19.76], [3.99, 4.7, 20.13], [5.28, 2.88, 20.49], [3.96, 1.09, 20.87], [2.67, 8.75, 21.24], [1.32, 6.92, 21.54], [2.65, 5.11, 21.94], [1.35, 3.25, 22.24], [2.63, 1.44, 22.64], [4.03, 9.1, 23.04], [0.07, 7.28, 23.39], [3.97, 5.54, 23.74], [5.2, 3.67, 23.98], [3.94, 1.84, 24.44], [5.16, 18.92, 24.65], [1.44, 7.56, 25.14], [2.93, 5.85, 25.77], [1.37, 4.07, 25.67], [2.34, 2.1, 26.01], [1.39, 0.09, 26.37], [5.13, 14.59, 7.5], [3.64, 13.27, 6.82], [4.83, 11.67, 7.87], [3.89, 9.68, 7.39], [2.18, 17.65, 8.56], [1.41, 15.55, 8.58], [2.71, 13.65, 8.77], [1.35, 11.86, 9.24], [2.91, 10.0, 9.4], [3.93, 17.78, 9.95], [5.22, 15.9, 10.33], [3.94, 14.03, 10.67], [0.02, 12.26, 11.02], [3.97, 10.44, 11.4], [2.64, 18.13, 11.79], [1.32, 16.32, 12.15], [2.64, 14.47, 12.5], [1.28, 12.65, 12.86], [2.64, 10.83, 13.22], [3.96, 18.47, 13.57], [5.28, 16.68, 13.95], [3.99, 14.86, 14.31], [5.28, 13.03, 14.68], [3.96, 11.24, 15.06], [2.64, 18.88, 15.4], [1.28, 17.06, 15.77], [2.64, 15.24, 16.13], [1.32, 13.39, 16.47], [2.64, 11.6, 16.86], [1.35, 9.78, 17.22], [5.28, 17.44, 17.58], [3.96, 15.65, 17.97], [5.28, 13.8, 18.31], [3.92, 11.98, 18.67], [5.28, 10.16, 19.04], [1.32, 17.79, 19.38], [2.64, 16.0, 19.76], [1.35, 14.18, 20.13], [2.64, 12.36, 20.49], [1.32, 10.57, 20.87], [5.21, 18.17, 21.15], [3.94, 16.34, 21.58], [0.03, 14.52, 21.99], [3.92, 12.73, 22.35], [0.0, 10.95, 22.69], [1.33, 18.57, 22.92], [2.61, 16.77, 23.36], [1.34, 14.96, 23.85], [2.66, 13.11, 24.31], [1.24, 11.32, 24.53], [2.63, 9.48, 24.82], [3.87, 17.13, 25.17], [5.27, 15.43, 25.6], [4.12, 13.52, 26.1], [0.01, 11.51, 26.51], [3.56, 10.1, 26.79], [1.67, 17.18, 41.18], [0.36, 0.59, 39.5], [2.99, 0.6, 39.5], [4.31, 17.17, 39.49], [1.67, 17.19, 37.78], [4.31, 18.75, 37.19], [1.67, 1.35, 36.57], [2.99, 17.94, 34.88], [0.35, 17.95, 34.88], [4.3, 1.35, 34.88], [1.68, 1.29, 33.17], [1.69, 17.09, 32.57], [4.33, 18.66, 31.8], [0.48, 16.32, 30.19], [3.1, 16.32, 30.21], [1.7, 18.67, 30.35], [4.22, 18.39, 27.96], [1.8, 1.35, 28.26], [4.31, 12.44, 41.18], [3.0, 14.81, 39.5], [0.35, 14.82, 39.5], [1.67, 12.43, 39.49], [4.31, 12.44, 37.78], [1.67, 14.01, 37.19], [4.31, 15.58, 36.57], [0.35, 13.2, 34.88], [2.99, 13.2, 34.88], [1.67, 15.57, 34.88], [4.32, 15.56, 33.15], [4.34, 12.38, 32.6], [1.68, 13.96, 31.86], [2.96, 11.66, 30.37], [0.3, 11.64, 30.14], [4.37, 13.98, 30.34], [2.04, 13.88, 28.23], [4.77, 15.28, 27.97], [1.67, 7.69, 41.18], [0.36, 10.07, 39.5], [2.99, 10.08, 39.5], [4.31, 7.69, 39.49], [1.67, 7.7, 37.78], [4.31, 9.27, 37.19], [1.67, 10.83, 36.57], [2.99, 8.46, 34.88], [0.35, 8.46, 34.88], [4.3, 10.83, 34.88], [1.65, 10.79, 33.13], [1.64, 7.68, 32.59], [4.28, 9.25, 31.61], [0.23, 6.79, 30.34], [2.85, 6.84, 30.31], [1.64, 9.25, 30.3], [0.29, 8.26, 27.72], [1.78, 10.91, 28.09], [4.31, 2.95, 41.18], [3.0, 5.33, 39.5], [0.35, 5.34, 39.5], [1.67, 2.95, 39.49], [4.31, 2.96, 37.78], [1.67, 4.53, 37.19], [4.31, 6.09, 36.57], [0.35, 3.71, 34.88], [2.99, 3.72, 34.88], [1.67, 6.09, 34.88], [4.27, 6.15, 33.16], [4.3, 2.91, 32.65], [1.63, 4.48, 31.98], [2.99, 2.11, 30.41], [0.33, 2.09, 30.41], [4.19, 4.47, 30.37], [1.32, 4.37, 28.48], [3.85, 5.91, 28.03]], "relaxed_positions_A": [[2.49, 5.1, 7.5], [1.0, 3.79, 6.82], [2.2, 2.19, 7.87], [1.25, 0.19, 7.39], [4.82, 8.17, 8.56], [4.05, 6.07, 8.58], [0.07, 4.16, 8.77], [3.98, 2.37, 9.24], [0.27, 0.52, 9.4], [1.29, 8.3, 9.95], [2.58, 6.42, 10.33], [1.3, 4.55, 10.67], [2.66, 2.77, 11.02], [1.33, 0.96, 11.4], [0.01, 8.64, 11.79], [3.96, 6.84, 12.15], [5.28, 4.99, 12.5], [3.92, 3.17, 12.86], [5.28, 1.35, 13.22], [1.32, 8.98, 13.57], [2.64, 7.19, 13.95], [1.35, 5.37, 14.31], [2.64, 3.55, 14.68], [1.32, 1.76, 15.06], [5.28, 9.39, 15.4], [3.92, 7.57, 15.77], [5.28, 5.75, 16.13], [3.96, 3.9, 16.47], [5.28, 2.11, 16.86], [3.99, 0.29, 17.22], [2.64, 7.96, 17.58], [1.32, 6.16, 17.97], [2.64, 4.32, 18.31], [1.28, 2.49, 18.67], [2.64, 0.67, 19.04], [3.96, 8.31, 19.38], [5.28, 6.52, 19.76], [3.99, 4.7, 20.13], [5.28, 2.88, 20.49], [3.96, 1.09, 20.87], [2.66, 8.74, 21.23], [1.31, 6.91, 21.55], [2.65, 5.1, 21.94], [1.35, 3.24, 22.24], [2.63, 1.43, 22.64], [4.04, 9.09, 23.02], [0.07, 7.26, 23.4], [3.97, 5.53, 23.75], [5.21, 3.67, 23.98], [3.93, 1.84, 24.46], [5.18, 18.93, 24.65], [1.45, 7.54, 25.15], [2.96, 5.85, 25.81], [1.38, 4.06, 25.68], [2.31, 2.09, 26.03], [1.39, 0.08, 26.4], [5.13, 14.59, 7.5], [3.64, 13.27, 6.82], [4.83, 11.67, 7.87], [3.89, 9.68, 7.39], [2.18, 17.65, 8.56], [1.41, 15.55, 8.58], [2.71, 13.65, 8.77], [1.35, 11.86, 9.24], [2.91, 10.0, 9.4], [3.93, 17.78, 9.95], [5.22, 15.9, 10.33], [3.94, 14.03, 10.67], [0.02, 12.26, 11.02], [3.97, 10.44, 11.4], [2.64, 18.13, 11.79], [1.32, 16.32, 12.15], [2.64, 14.47, 12.5], [1.28, 12.65, 12.86], [2.64, 10.83, 13.22], [3.96, 18.47, 13.57], [5.28, 16.68, 13.95], [3.99, 14.86, 14.31], [5.28, 13.03, 14.68], [3.96, 11.24, 15.06], [2.64, 18.88, 15.4], [1.28, 17.06, 15.77], [2.64, 15.24, 16.13], [1.32, 13.39, 16.47], [2.64, 11.6, 16.86], [1.35, 9.78, 17.22], [5.28, 17.44, 17.58], [3.96, 15.65, 17.97], [5.28, 13.8, 18.31], [3.92, 11.98, 18.67], [5.28, 10.16, 19.04], [1.32, 17.79, 19.38], [2.64, 16.0, 19.76], [1.35, 14.18, 20.13], [2.64, 12.36, 20.49], [1.32, 10.57, 20.87], [5.22, 18.17, 21.16], [3.93, 16.33, 21.59], [0.04, 14.52, 22.0], [3.93, 12.72, 22.35], [0.01, 10.94, 22.7], [1.34, 18.56, 22.92], [2.61, 16.75, 23.37], [1.34, 14.95, 23.88], [2.67, 13.11, 24.29], [1.24, 11.31, 24.55], [2.65, 9.47, 24.78], [3.89, 17.13, 25.16], [5.28, 15.44, 25.65], [4.13, 13.51, 26.14], [0.03, 11.51, 26.55], [3.56, 10.1, 26.75], [1.64, 17.17, 41.24], [0.33, 0.59, 39.56], [2.95, 0.59, 39.55], [4.27, 17.17, 39.54], [1.64, 17.18, 37.84], [4.28, 18.75, 37.24], [1.64, 1.35, 36.63], [2.96, 17.94, 34.94], [0.32, 17.94, 34.94], [4.27, 1.34, 34.94], [1.65, 1.31, 33.22], [1.66, 17.09, 32.62], [4.32, 18.68, 31.85], [0.47, 16.33, 30.21], [3.09, 16.35, 30.23], [1.69, 18.68, 30.39], [4.21, 18.37, 27.97], [1.79, 1.32, 28.3], [4.28, 12.43, 41.24], [2.97, 14.81, 39.56], [0.32, 14.82, 39.55], [1.64, 12.43, 39.54], [4.28, 12.44, 37.84], [1.64, 14.01, 37.24], [4.27, 15.57, 36.63], [0.32, 13.2, 34.94], [2.96, 13.2, 34.94], [1.63, 15.57, 34.94], [4.29, 15.56, 33.19], [4.3, 12.38, 32.65], [1.64, 13.97, 31.92], [2.9, 11.68, 30.44], [0.24, 11.64, 30.14], [4.32, 13.99, 30.4], [2.03, 13.87, 28.27], [4.75, 15.23, 28.03], [1.64, 7.69, 41.24], [0.33, 10.07, 39.56], [2.95, 10.08, 39.55], [4.27, 7.69, 39.54], [1.64, 7.7, 37.84], [4.28, 9.27, 37.24], [1.64, 10.83, 36.63], [2.96, 8.45, 34.94], [0.32, 8.46, 34.94], [4.27, 10.83, 34.94], [1.62, 10.79, 33.19], [1.6, 7.68, 32.65], [4.24, 9.25, 31.67], [0.2, 6.8, 30.38], [2.82, 6.85, 30.36], [1.58, 9.26, 30.35], [0.32, 8.26, 27.71], [1.82, 10.9, 28.12], [4.28, 2.95, 41.24], [2.97, 5.33, 39.56], [0.32, 5.34, 39.55], [1.64, 2.95, 39.54], [4.28, 2.96, 37.84], [1.64, 4.53, 37.24], [4.27, 6.09, 36.63], [0.32, 3.71, 34.94], [2.96, 3.72, 34.94], [1.63, 6.09, 34.94], [4.25, 6.15, 33.21], [4.29, 2.92, 32.69], [1.6, 4.5, 32.02], [2.96, 2.12, 30.46], [0.3, 2.1, 30.41], [4.17, 4.47, 30.4], [1.3, 4.38, 28.5], [3.83, 5.96, 28.08]], "largest_force_eV_per_A": 0.014}, "notes_on_the_results": {"warnings": ["The joined cell has rearranged, moving an atom of Sr in SrPd₂ by 1.9 Å, and another search could end elsewhere.", "The crystals have begun to react or mix, and the values include that. These atoms have lost at least half of their shortest bonds to their own crystal, and are bonded to the other: 1 Sr of SrPd₂ (from Pd to S)."]}, "run_times": ["structure search with the learned potential PET-MAD and D3 (184 atoms): 467 s on 16 vCPUs (AMD EPYC).", "r²SCAN+rVV10 potentials and edges of a bulk crystal in our DFT code (8 atoms): 6 s on 16 vCPUs (AMD EPYC).", "HSE06 band edges of a bulk crystal in our DFT code (8 atoms): 15 s on 16 vCPUs (AMD EPYC).", "r²SCAN+rVV10 relaxation of a slab in our DFT code, 4 runs (72 to 184 atoms): 467 to 11,998 s each on 16 vCPUs (AMD EPYC, Intel Xeon).", "r²SCAN+rVV10 single point of a slab in our DFT code, 2 runs (184 atoms): 1,611 to 2,549 s each on 60 vCPUs (Intel Xeon).", "r²SCAN+rVV10 relaxation of a slab in our DFT code, 3 runs (112 to 184 atoms): 106 to 1,198 s each on 16 vCPUs (AMD EPYC, Intel Xeon).", "r²SCAN+rVV10 single point of a slab in our DFT code, 3 runs (112 to 184 atoms): 120 to 444 s each on 16 vCPUs (AMD EPYC, Intel Xeon).", "r²SCAN+rVV10 single point of a slab in our DFT code, 2 runs (72 atoms): 290 to 291 s each on 16 vCPUs (AMD EPYC)."]}